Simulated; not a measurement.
{"material": "I-42d SiO₂(101) on R-3m Ba₃V₂O₈(0001)", "family": "junctions of semiconductors and insulators", "design": {"substrate": "Ba3V2O8", "film": "SiO2 I-42d", "fit": 1}, "method": "One abrupt interface between two stoichiometric slabs in vacuum, at 0 K, with the film strained to the substrate. Indices are on the axes of each space group's standard setting. Each crystal was relaxed beforehand in r²SCAN+rVV10 in VASP. The learned potential PET-MAD ranked its faces and endings, and with D3 chose the arrangement, and but for magnetic metals and some other magnets set the film's thinning and inner displacements and each slab's far face, which DFT holds as they are. r²SCAN+rVV10 in our DFT code (PAW, 480 eV, dipole correction) relaxed up to 6 Å on each side of the interface, and the same atoms of each slab alone, for up to three pairs of endings. The values are those of the pair with the highest work of separation less the cost of its two cuts, which is the potential's less what the bare slabs gain in DFT. That pair's bare film is then compared, by its shape, with a table, made once beforehand, of the substrates that this library's calculations relaxed for the same cut of its face. Here the most like of them lies clearly above the lowest in a cell that tiles this one, of those with no more paired anions. So the film is also started from that lowest slab, strained to fit, and relaxed and run in the same way as the search's. It ends 0.62 J/m² lower, so the work of separation, the film's bare levels and the dipole are that film's. The field that carries the film's band edges to the interface in the joined cell is still fitted with the search's own film. Band edges are those of the unstrained bulk crystals in HSE06, plus any spin–orbit shift, lined up by the atoms' potentials in each slab's middle, and followed to the interface along any field there. The spin–orbit shifts of Ba₃V₂O₈ are from r²SCAN in VASP.", "check_against_measurements": {"summary": "The valence offsets were compared with published measurements on 103 pairs, whatever face was measured, and the conduction offsets on 40, many of them derived from measured gaps. They were 0.91 and 0.93 eV off (root mean square). Half of the valence offsets were within 0.38 eV, but 19 missed by over 1 eV, and the worst by 3.9 eV. Sorted afterwards, those with a face that is said to be made neutral by a partly filled plane, or with a warning of a field, did no better than predicting no change, and those with a gap of over 6 eV were about 1.2 eV off. The work and the dipole are unchecked. About a fifth of the library was added after this comparison: most of its magnets, ordered alloys and semimetals, every crystal of over 24 atoms, and those with Pr, Nd or a noble gas.", "properties": {"valence offset": {"bar": "missed, with a mean error in a change of 0.92 eV, against a bar of 0.35 and 1.76 for predicting no change", "least_change_taken_as_resolved": "0.95 eV"}, "conduction offset": {"bar": "missed, with a mean error in a change of 0.70 eV, against a bar of 0.35 and 1.42 for predicting no change", "least_change_taken_as_resolved": "0.95 eV"}}}, "known_limit": "Our DFT code often warns that a k-mesh, which is shifted off Γ, lacks the crystal's symmetry. For 107 bulk crystals with that warning, the HSE06 gaps were within 0.1 eV of VASP's. Its effect on the slabs is untested.", "warnings": ["Nothing tests how far the two crystals would react in time, or whether this interface could be grown. Other faces, endings or oxygen contents can give very different values."], "caution": "Some of these results are doubtful; see the notes after them.", "substrate": {"formula": "Ba3V2O8", "space_group": "R-3m", "lattice_lengths_A": [5.751, 5.751, 21.286], "face": "(0001)", "cells_in_the_ending": 1, "outer_planes_before_relaxing": "Ba, O₃ at 0.6 Å, V at 1.2 Å, BaO₂ at 2.7 Å", "on_the_relaxed_bare_face": "each element's outermost atom lies at a depth of 0.0 Å for Ba, 0.4 Å for O and 1.0 Å for V", "hse06_gap_eV": 5.34, "r2scan_rvv10_gap_without_spin_orbit_coupling_eV": 4.16, "spin_orbit_coupling_included": true, "bare_ionisation_energy_eV": 5.45, "bare_electron_affinity_eV": 0.11}, "film": {"formula": "SiO2", "space_group": "I-42d", "lattice_lengths_A": [4.886, 4.886, 7.298], "face": "(101)", "cells_in_the_ending": 2, "outer_planes_before_relaxing": "O, O at 0.4 Å, Si₂O at 0.9 Å, O₂ at 2.5 Å", "on_the_relaxed_bare_face": "each element's outermost atom lies at a depth of 0.0 Å for O and 1.2 Å for Si", "note": "The lattice lengths are the unstrained crystal's, and the bare levels the strained film's.", "hse06_gap_eV": 7.83, "r2scan_rvv10_gap_without_spin_orbit_coupling_eV": 6.53, "spin_orbit_coupling_included": false, "bare_ionisation_energy_eV": 9.68, "bare_electron_affinity_eV": 1.85}, "fit": "4 cells of SiO₂(101) on 3 of Ba₃V₂O₈(0001), with [11-1] along [10-10], in 85.9 Å² and 237 atoms; the film is strained by +1.9% and −1.8% in the plane and +0.3% along its normal", "values": {"valence_offset_eV": null, "conduction_offset_eV": null, "work_of_separation_J_per_m2": null, "shortest_distance_across_A": null, "interface_dipole_eV": null, "alignment": null}, "standard_errors": {"valence_offset_eV": null, "conduction_offset_eV": null, "interface_dipole_eV": null}, "definitions": {"valence_offset_eV": "The film's valence edge less the substrate's.", "conduction_offset_eV": "The film's conduction edge less the substrate's.", "work_of_separation_J_per_m2": "The energy to part the interface into two relaxed slabs, with the film still strained.", "shortest_distance_across_A": "The shortest distance between an atom of the substrate and one of the film.", "interface_dipole_eV": "How far joining raises the film's levels against the substrate's, from where a common vacuum level puts them.", "standard_errors": "Rough allowances for tied endings, a field in a slab, charge in r²SCAN's bands or a semimetal's gap on the k-mesh. They aren't statistical, and leave out the method's own error."}, "search": ["Ba₃V₂O₈ ends, before relaxing and in one cell of its face, in Ba, O₃ at 0.6 Å, V at 1.2 Å, BaO₂ at 2.7 Å", "SiO₂(101) is made neutral by a partly filled outer plane, and ends, before relaxing and in 2 cells of its face, in O, O at 0.4 Å, Si₂O at 0.9 Å, O₂ at 2.5 Å"], "other_endings": null, "bonding": null, "structure": {"cell_A": [[0.0, 9.961, 0.0], [-8.626, -4.98, 0.0], [0.0, 0.0, 57.6]], "symbols": "Ba O O O V O Ba O V O O O Ba Ba O O O V O Ba O V O O O Ba Ba O O O V O Ba O V O O O Ba Ba O O O V O Ba O V O O O Ba Ba O O O V O Ba O V O O O Ba Ba O O O V O Ba O V O O O Ba Ba O O O V O Ba O V O O O Ba Ba O O O V O Ba O V O O O Ba Ba O O O V O Ba O V O O O Ba O O O Si Si O O Si Si O O O O O O Si Si O O Si Si O O O O O O Si Si O O Si Si O O O O O O Si Si O O Si Si O O O O O O Si Si O O Si Si O O O O O O Si Si O O Si Si O O O O O O Si Si O O Si Si O O O O O O Si Si O O Si Si O O O O O O Si Si O O Si Si O O O O O O Si Si O O Si Si O O O", "substrate_atoms": 117, "positions_from_the_learned_potential_A": [[-2.87, 4.98, 7.02], [-1.48, 2.44, 7.48], [-4.25, 2.48, 7.48], [-2.9, 0.06, 7.47], [-2.87, 1.66, 8.07], [-5.75, -0.01, 9.48], [-5.75, 3.33, 9.56], [-2.87, 1.64, 9.78], [-0.0, 0.0, 11.19], [-4.27, 4.17, 11.76], [-7.23, 4.17, 11.76], [-5.75, 1.62, 11.76], [-2.88, 1.66, 12.34], [-5.75, 3.32, 13.97], [-4.35, 0.81, 14.54], [-1.4, 0.81, 14.54], [-2.88, 3.36, 14.54], [-0.0, 0.0, 15.12], [-5.75, 3.32, 16.57], [-2.88, 1.66, 16.7], [-2.88, 4.98, 16.83], [-5.75, 3.32, 18.27], [-7.15, 2.51, 18.86], [-4.35, 2.51, 18.86], [-5.75, 4.94, 18.86], [-5.75, 0.0, 19.43], [-2.88, 1.66, 21.06], [-4.35, 4.13, 21.64], [-7.15, 4.13, 21.64], [-5.75, 1.7, 21.64], [-5.75, 3.32, 22.22], [-2.97, 1.53, 23.62], [-5.61, 0.01, 23.89], [-5.71, 3.35, 23.9], [-2.88, 1.62, 25.35], [-4.07, 0.61, 26.01], [-1.35, 1.12, 25.9], [-3.13, 3.23, 25.88], [-5.84, 3.45, 26.53], [-5.74, -0.0, 7.02], [-4.36, 7.42, 7.48], [-7.12, -2.5, 7.48], [-5.77, 5.04, 7.47], [-5.75, 6.64, 8.07], [-0.0, 9.95, 9.48], [-8.62, -1.65, 9.56], [-5.75, 6.62, 9.78], [-2.88, 4.98, 11.19], [-7.15, -0.81, 11.76], [-1.48, 4.17, 11.76], [-0.0, 1.62, 11.76], [-5.75, -3.32, 12.34], [-0.0, 3.32, 13.97], [-7.23, -4.17, 14.54], [-4.27, 5.79, 14.54], [-5.75, -1.62, 14.54], [-2.88, 4.98, 15.12], [-8.63, -1.66, 16.57], [-5.75, -3.32, 16.7], [-5.75, -0.0, 16.83], [-0.0, 3.32, 18.27], [-1.4, 2.51, 18.86], [-7.23, -2.47, 18.86], [0.0, 4.94, 18.86], [-8.63, -4.98, 19.43], [-5.75, -3.32, 21.06], [-7.23, -0.85, 21.64], [-1.4, 4.13, 21.64], [-0.0, 1.7, 21.64], [-8.62, -1.66, 22.21], [-5.56, -3.21, 23.55], [-0.11, -0.06, 23.85], [-0.01, 3.33, 23.9], [-5.74, -3.27, 25.26], [-7.07, 5.73, 25.71], [-4.34, 5.99, 25.93], [-5.98, -1.71, 25.89], [-8.62, -1.61, 26.4], [-8.62, 4.98, 7.02], [-7.23, 2.44, 7.48], [-1.37, 7.46, 7.48], [-0.02, 5.04, 7.47], [-8.63, 1.66, 8.07], [-2.88, 4.97, 9.48], [-2.87, -1.65, 9.56], [-8.62, 1.64, 9.78], [-5.75, 0.0, 11.19], [-1.4, -0.81, 11.76], [-4.35, -0.81, 11.76], [-2.88, 6.6, 11.76], [-8.63, 1.66, 12.34], [-2.88, -1.66, 13.97], [-1.48, 5.79, 14.54], [-7.15, 0.81, 14.54], [-0.0, 8.35, 14.54], [-5.75, 0.0, 15.12], [-2.88, -1.66, 16.57], [0.0, 6.64, 16.7], [-0.0, -0.0, 16.83], [-2.88, -1.66, 18.27], [-4.27, -2.47, 18.86], [-1.48, 7.49, 18.86], [-2.88, -0.04, 18.86], [-2.88, 4.98, 19.43], [-0.0, 6.64, 21.06], [-1.48, -0.85, 21.64], [-4.27, -0.85, 21.64], [-2.88, 6.68, 21.64], [-2.87, 8.3, 22.23], [-8.56, 1.83, 23.55], [-2.98, 4.97, 23.86], [-2.83, 8.3, 23.92], [-8.6, 1.68, 25.26], [-1.28, 5.7, 25.78], [-7.16, 0.99, 25.84], [-0.14, 8.21, 25.94], [-2.8, 8.11, 26.64], [-7.6, 2.61, 50.58], [-1.41, 7.66, 49.25], [-3.88, 6.72, 48.5], [-8.36, 2.72, 49.27], [-2.74, 7.79, 48.45], [-8.03, 1.74, 47.97], [-7.61, -3.3, 47.83], [-8.37, -3.15, 46.36], [-8.52, 1.76, 46.46], [-5.63, -0.3, 46.4], [-1.56, 7.01, 46.48], [-8.18, 0.35, 45.77], [-3.91, -2.09, 45.63], [-7.47, -2.1, 45.58], [-7.77, 2.86, 45.53], [-6.91, -0.6, 45.43], [-7.07, 4.29, 45.35], [-6.4, -0.46, 43.91], [-2.09, 7.01, 43.91], [-2.57, 6.83, 42.38], [-6.88, -0.64, 42.38], [-4.16, 7.11, 42.29], [-8.47, -0.36, 42.29], [-6.65, -2.15, 41.88], [-6.65, 2.83, 41.88], [-1.69, 7.83, 41.46], [-6.01, 0.36, 41.46], [-5.46, -3.11, 41.37], [-5.46, 1.87, 41.37], [-5.07, -2.77, 39.84], [-0.75, 4.7, 39.84], [-1.24, 4.52, 38.31], [-5.55, -2.95, 38.31], [-7.13, 2.31, 38.22], [-7.13, -2.67, 38.22], [-1.0, 7.99, 37.81], [-5.31, 0.52, 37.81], [-0.36, 5.52, 37.39], [-4.67, -1.95, 37.39], [-8.44, 2.05, 37.3], [-4.12, -0.44, 37.3], [-8.04, 2.38, 35.77], [-8.04, -2.6, 35.77], [-8.47, -3.07, 34.29], [-8.56, 1.83, 34.38], [-5.75, -0.35, 34.1], [-1.49, 7.06, 34.16], [-8.28, 0.26, 34.21], [-3.92, -2.12, 33.93], [-7.62, -2.11, 33.27], [-7.65, 2.69, 33.18], [-7.16, -0.57, 33.38], [-7.13, 4.4, 33.17], [-7.13, 0.22, 31.96], [-2.54, 7.35, 31.73], [-1.7, 6.7, 30.42], [-7.39, 1.76, 31.58], [-0.11, 6.98, 30.81], [-6.06, 2.43, 31.05], [-6.3, 4.19, 29.0], [-3.29, 5.1, 50.58], [-5.72, 5.17, 49.25], [-8.19, 4.23, 48.5], [-4.05, 5.21, 49.27], [-7.05, 5.3, 48.45], [-3.72, 4.23, 47.97], [-3.3, -0.81, 47.83], [-4.06, -0.66, 46.36], [-4.21, 4.25, 46.46], [-1.32, 2.19, 46.4], [-5.88, 4.52, 46.48], [-3.86, 2.84, 45.77], [-8.22, -4.58, 45.63], [-3.15, 0.39, 45.58], [-3.46, 5.35, 45.53], [-2.6, 1.89, 45.43], [-2.76, 6.78, 45.35], [-2.09, 2.03, 43.91], [-6.4, 4.52, 43.91], [-6.88, 4.34, 42.38], [-2.57, 1.85, 42.38], [-8.47, 4.62, 42.29], [-4.16, 2.13, 42.29], [-2.33, 0.34, 41.88], [-2.33, 5.32, 41.88], [-6.01, 5.34, 41.46], [-1.69, 2.85, 41.46], [-1.14, -0.62, 41.37], [-1.14, 4.36, 41.37], [-0.75, -0.28, 39.84], [-5.07, 2.21, 39.84], [-5.55, 2.03, 38.31], [-1.24, -0.46, 38.31], [-2.82, 4.8, 38.22], [-2.82, -0.18, 38.22], [-5.31, 5.5, 37.81], [-1.0, 3.01, 37.81], [-4.67, 3.03, 37.39], [-0.36, 0.54, 37.39], [-4.12, 4.54, 37.3], [-8.44, -2.93, 37.3], [-3.73, 4.87, 35.77], [-3.73, -0.11, 35.77], [-4.17, -0.54, 34.28], [-4.23, 4.35, 34.36], [-1.43, 2.09, 34.13], [-5.78, 4.57, 34.04], [-3.94, 2.79, 34.16], [-8.22, -4.65, 33.92], [-3.33, 0.42, 33.25], [-3.28, 5.23, 33.18], [-2.82, 1.95, 33.35], [-2.8, 6.94, 33.23], [-2.68, 2.79, 31.96], [-6.97, 4.73, 31.63], [-5.97, 4.01, 30.47], [-3.04, 4.32, 31.57], [-4.47, 4.49, 30.97], [-1.85, 5.07, 30.86], [-2.18, 7.16, 29.06]], "relaxed_positions_A": [[-2.87, 4.98, 7.02], [-1.48, 2.44, 7.48], [-4.25, 2.48, 7.48], [-2.9, 0.06, 7.47], [-2.87, 1.66, 8.07], [-5.75, -0.01, 9.48], [-5.75, 3.33, 9.56], [-2.87, 1.64, 9.78], [-0.0, 0.0, 11.19], [-4.27, 4.17, 11.76], [-7.23, 4.17, 11.76], [-5.75, 1.62, 11.76], [-2.88, 1.66, 12.34], [-5.75, 3.32, 13.97], [-4.35, 0.81, 14.54], [-1.4, 0.81, 14.54], [-2.88, 3.36, 14.54], [0.0, 0.0, 15.12], [-5.75, 3.32, 16.57], [-2.88, 1.66, 16.7], [-2.88, 4.98, 16.83], [-5.75, 3.32, 18.27], [-7.15, 2.51, 18.86], [-4.35, 2.51, 18.86], [-5.75, 4.94, 18.86], [-5.75, 0.0, 19.43], [-2.88, 1.66, 21.06], [-4.35, 4.13, 21.64], [-7.15, 4.13, 21.64], [-5.75, 1.7, 21.64], [-5.75, 3.32, 22.21], [-2.98, 1.61, 23.68], [-5.68, 0.01, 23.85], [-5.73, 3.35, 23.91], [-2.9, 1.62, 25.4], [-4.16, 0.68, 26.05], [-1.42, 0.98, 25.94], [-3.02, 3.22, 25.98], [-5.83, 3.43, 26.45], [-5.74, -0.0, 7.02], [-4.36, 7.42, 7.48], [-7.12, -2.5, 7.48], [-5.77, 5.04, 7.47], [-5.75, 6.64, 8.07], [-0.0, 9.95, 9.48], [-8.62, -1.65, 9.56], [-5.75, 6.62, 9.78], [-2.88, 4.98, 11.19], [-7.15, -0.81, 11.76], [-1.48, 4.17, 11.76], [0.0, 1.62, 11.76], [-5.75, -3.32, 12.34], [0.0, 3.32, 13.97], [-7.23, -4.17, 14.54], [-4.27, 5.79, 14.54], [-5.75, -1.62, 14.54], [-2.88, 4.98, 15.12], [-8.63, -1.66, 16.57], [-5.75, -3.32, 16.7], [-5.75, 0.0, 16.83], [0.0, 3.32, 18.27], [-1.4, 2.51, 18.86], [-7.23, -2.47, 18.86], [0.0, 4.94, 18.86], [-8.63, -4.98, 19.43], [-5.75, -3.32, 21.06], [-7.23, -0.85, 21.64], [-1.4, 4.13, 21.64], [0.0, 1.7, 21.64], [-8.62, -1.66, 22.2], [-5.59, -3.18, 23.61], [-0.08, -0.07, 23.82], [-0.01, 3.33, 23.91], [-5.73, -3.28, 25.31], [-7.11, 5.79, 25.78], [-4.35, 5.92, 25.96], [-5.88, -1.72, 25.98], [-8.61, -1.72, 26.35], [-8.62, 4.98, 7.02], [-7.23, 2.44, 7.48], [-1.37, 7.46, 7.48], [-0.02, 5.04, 7.47], [-8.63, 1.66, 8.07], [-2.88, 4.97, 9.48], [-2.87, -1.65, 9.56], [-8.62, 1.64, 9.78], [-5.75, 0.0, 11.19], [-1.4, -0.81, 11.76], [-4.35, -0.81, 11.76], [-2.88, 6.6, 11.76], [-8.63, 1.66, 12.34], [-2.88, -1.66, 13.97], [-1.48, 5.79, 14.54], [-7.15, 0.81, 14.54], [0.0, 8.35, 14.54], [-5.75, 0.0, 15.12], [-2.88, -1.66, 16.57], [0.0, 6.64, 16.7], [0.0, 0.0, 16.83], [-2.88, -1.66, 18.27], [-4.27, -2.47, 18.86], [-1.48, 7.49, 18.86], [-2.88, -0.04, 18.86], [-2.88, 4.98, 19.43], [0.0, 6.64, 21.06], [-1.48, -0.85, 21.64], [-4.27, -0.85, 21.64], [-2.88, 6.68, 21.64], [-2.88, 8.3, 22.21], [-8.55, 1.73, 23.63], [-2.92, 4.95, 23.84], [-2.83, 8.32, 23.92], [-8.6, 1.65, 25.34], [-1.31, 5.71, 25.87], [-7.17, 0.95, 25.95], [-0.1, 8.21, 25.97], [-2.81, 8.19, 26.52], [-7.6, 2.6, 50.59], [-1.41, 7.65, 49.25], [-3.88, 6.72, 48.5], [-8.36, 2.72, 49.28], [-2.74, 7.78, 48.46], [-8.03, 1.74, 47.98], [-7.61, -3.3, 47.83], [-8.37, -3.16, 46.37], [-8.52, 1.75, 46.47], [-5.63, -0.3, 46.41], [-1.56, 7.0, 46.48], [-8.18, 0.34, 45.77], [-3.91, -2.09, 45.64], [-7.46, -2.1, 45.59], [-7.77, 2.85, 45.54], [-6.91, -0.6, 45.43], [-7.07, 4.29, 45.36], [-6.4, -0.47, 43.91], [-2.08, 7.0, 43.91], [-2.57, 6.83, 42.39], [-6.88, -0.64, 42.39], [-4.15, 7.11, 42.29], [-8.47, -0.36, 42.29], [-6.64, -2.15, 41.88], [-6.64, 2.83, 41.88], [-1.69, 7.82, 41.47], [-6.0, 0.35, 41.47], [-5.46, -3.11, 41.37], [-5.46, 1.87, 41.37], [-5.06, -2.78, 39.84], [-0.75, 4.69, 39.84], [-1.23, 4.52, 38.32], [-5.55, -2.95, 38.32], [-7.13, 2.31, 38.22], [-7.13, -2.67, 38.22], [-1.0, 7.99, 37.81], [-5.31, 0.52, 37.81], [-0.36, 5.51, 37.39], [-4.67, -1.96, 37.39], [-8.43, 2.05, 37.3], [-4.12, -0.44, 37.3], [-8.04, 2.38, 35.77], [-8.04, -2.6, 35.77], [-8.46, -3.07, 34.28], [-8.55, 1.84, 34.36], [-5.75, -0.35, 34.12], [-1.49, 7.05, 34.19], [-8.27, 0.27, 34.21], [-3.91, -2.12, 33.96], [-7.62, -2.1, 33.28], [-7.65, 2.7, 33.2], [-7.15, -0.55, 33.36], [-7.12, 4.4, 33.18], [-7.1, 0.22, 31.94], [-2.52, 7.36, 31.76], [-1.72, 6.73, 30.41], [-7.37, 1.75, 31.51], [-0.13, 7.0, 30.84], [-6.05, 2.47, 31.04], [-6.36, 4.28, 29.0], [-3.28, 5.09, 50.59], [-5.72, 5.16, 49.25], [-8.19, 4.23, 48.5], [-4.04, 5.21, 49.28], [-7.05, 5.29, 48.46], [-3.71, 4.23, 47.98], [-3.3, -0.81, 47.83], [-4.05, -0.67, 46.37], [-4.21, 4.24, 46.47], [-1.32, 2.19, 46.41], [-5.87, 4.51, 46.48], [-3.86, 2.83, 45.77], [-8.22, -4.59, 45.64], [-3.15, 0.39, 45.59], [-3.45, 5.34, 45.54], [-2.6, 1.89, 45.43], [-2.76, 6.78, 45.36], [-2.08, 2.02, 43.91], [-6.4, 4.51, 43.91], [-6.88, 4.34, 42.39], [-2.57, 1.85, 42.39], [-8.47, 4.62, 42.29], [-4.15, 2.13, 42.29], [-2.33, 0.34, 41.88], [-2.33, 5.32, 41.88], [-6.0, 5.33, 41.47], [-1.69, 2.84, 41.47], [-1.14, -0.62, 41.37], [-1.14, 4.36, 41.37], [-0.75, -0.29, 39.84], [-5.06, 2.2, 39.84], [-5.55, 2.03, 38.32], [-1.23, -0.46, 38.32], [-2.82, 4.8, 38.22], [-2.82, -0.18, 38.22], [-5.31, 5.5, 37.81], [-1.0, 3.01, 37.81], [-4.67, 3.02, 37.39], [-0.36, 0.53, 37.39], [-4.12, 4.54, 37.3], [-8.43, -2.93, 37.3], [-3.73, 4.87, 35.77], [-3.73, -0.11, 35.77], [-4.16, -0.54, 34.27], [-4.22, 4.36, 34.34], [-1.43, 2.1, 34.14], [-5.78, 4.57, 34.08], [-3.93, 2.8, 34.17], [-8.21, -4.64, 33.95], [-3.32, 0.43, 33.26], [-3.28, 5.24, 33.2], [-2.81, 1.97, 33.33], [-2.79, 6.94, 33.24], [-2.65, 2.8, 31.95], [-6.95, 4.76, 31.66], [-5.99, 4.06, 30.45], [-3.03, 4.3, 31.51], [-4.48, 4.5, 30.99], [-1.83, 5.09, 30.86], [-2.24, 7.23, 29.08]], "largest_force_eV_per_A": 0.077}, "notes_on_the_results": {"warnings": ["The slab of SiO₂ carries a field. The values are less sure for that.", "Alone, the slab of SiO₂ has states deep in its gap, as a face that isn't fully reconstructed does. Its bare levels, the dipole and the work may therefore be far from a real surface's, and so may the line-up where the crystals hardly bond.", "The joined cell has rearranged, moving an atom of Si in SiO₂ by 2.3 Å, and another search could end elsewhere.", "Alone, the slab of SiO₂ has rearranged, moving an atom of O by 2.6 Å. Its bare levels are that slab's, and the work is measured against it.", "The joined cell is the search's own, and wasn't started again from the lower bare film, so it may not be the lowest. A lower one would have a higher work, and could have another line-up and dipole.", "The comparison with measurements had each search's own bare slabs and joined cell, so it doesn't test a work that is found this way."], "why_null": "Values of valence_offset_eV, conduction_offset_eV, work_of_separation_J_per_m2, interface_dipole_eV, alignment, shortest_distance_across_A, other_endings and bonding that aren't known to be sound are left out."}, "run_times": ["structure search with the learned potential PET-MAD and D3 (237 atoms): 886 s on 16 vCPUs (AMD EPYC).", "r²SCAN+rVV10 potentials and edges of a bulk crystal in our DFT code, 2 runs (6 to 13 atoms): 6 s each on 16 vCPUs (AMD EPYC).", "HSE06 band edges of a bulk crystal in our DFT code, 2 runs (6 to 13 atoms): 8 to 21 s each on 16 vCPUs (AMD EPYC).", "r²SCAN+rVV10 relaxation of a slab in our DFT code, 5 runs (117 to 237 atoms): 64 to 1,395 s each on 16 vCPUs (AMD EPYC).", "r²SCAN+rVV10 single point of a slab in our DFT code, 2 runs (237 atoms): 264 to 346 s each on 60 vCPUs (AMD EPYC, Intel Xeon).", "r²SCAN+rVV10 single point of a slab in our DFT code, 3 runs (117 to 120 atoms): 88 to 203 s each on 16 vCPUs (AMD EPYC).", "r²SCAN+rVV10 relaxation of the film that starts from the table's slab in our DFT code (120 atoms): 212 s on 16 vCPUs (Intel Xeon).", "r²SCAN+rVV10 single point of the film that starts from the table's slab in our DFT code (120 atoms): 118 s on 16 vCPUs (Intel Xeon).", "HSE06 band edges of Ba₃V₂O₈, at listed points and over the zone, in our DFT code (13 atoms): 22 s on 16 vCPUs (AMD EPYC).", "HSE06 band edges of SiO₂, at listed points and over the zone, in our DFT code (6 atoms): 9 s on 16 vCPUs (AMD EPYC)."]}